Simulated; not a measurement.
{"material": "Fm-3m Cs₂TeBr₆(111) on C2/c BiO₂(111)", "family": "junctions of semiconductors and insulators", "design": {"substrate": "BiO2", "film": "Cs2TeBr6", "fit": 1}, "method": "One abrupt interface between two stoichiometric slabs in vacuum, at 0 K, with the film strained to the substrate. Indices are on the axes of each space group's standard setting. Each crystal was relaxed beforehand in r²SCAN+rVV10 in VASP. The learned potential PET-MAD ranked its faces and endings, and with D3 chose the arrangement, and but for magnetic metals and some other magnets set the film's thinning and inner displacements and each slab's far face, which DFT holds as they are. r²SCAN+rVV10 in our DFT code (PAW, 480 eV, dipole correction) relaxed up to 6 Å on each side of the interface, and the same atoms of each slab alone, for up to three pairs of endings. The values are those of the pair with the highest work of separation less the cost of its two cuts, which is the potential's less what the bare slabs gain in DFT. Band edges are those of the unstrained bulk crystals in HSE06, plus any spin–orbit shift from r²SCAN in VASP, lined up by the atoms' potentials in each slab's middle, and followed to the interface along any field there.", "check_against_measurements": {"summary": "The valence offsets were compared with published measurements on 103 pairs, whatever face was measured, and the conduction offsets on 40, many of them derived from measured gaps. They were 0.91 and 0.93 eV off (root mean square). Half of the valence offsets were within 0.38 eV, but 19 missed by over 1 eV, and the worst by 3.9 eV. Sorted afterwards, those with a face that is said to be made neutral by a partly filled plane, or with a warning of a field, did no better than predicting no change, and those with a gap of over 6 eV were about 1.2 eV off. The work and the dipole are unchecked. About a fifth of the library was added after this comparison: most of its magnets, ordered alloys and semimetals, every crystal of over 24 atoms, and those with Pr, Nd or a noble gas.", "properties": {"valence offset": {"bar": "missed, with a mean error in a change of 0.92 eV, against a bar of 0.35 and 1.76 for predicting no change", "least_change_taken_as_resolved": "0.95 eV"}, "conduction offset": {"bar": "missed, with a mean error in a change of 0.70 eV, against a bar of 0.35 and 1.42 for predicting no change", "least_change_taken_as_resolved": "0.95 eV"}}}, "known_limit": "Our DFT code often warns that a k-mesh, which is shifted off Γ, lacks the crystal's symmetry. For 107 bulk crystals with that warning, the HSE06 gaps were within 0.1 eV of VASP's. Its effect on the slabs is untested.", "warnings": ["Nothing tests how far the two crystals would react in time, or whether this interface could be grown. Other faces, endings or oxygen contents can give very different values."], "substrate": {"formula": "BiO2", "space_group": "C2/c", "lattice_lengths_A": [12.357, 5.165, 5.562], "face": "(111)", "cells_in_the_ending": 1, "outer_planes_before_relaxing": "O₂, O at 0.5 Å, Bi₄O₂ at 1.3 Å, O at 2.1 Å", "on_the_relaxed_bare_face": "each element's outermost atom lies at a depth of 0.0 Å for O and 1.1 Å for Bi", "hse06_gap_eV": 2.31, "r2scan_rvv10_gap_without_spin_orbit_coupling_eV": 1.63, "spin_orbit_coupling_included": true, "bare_ionisation_energy_eV": 8.35, "bare_electron_affinity_eV": 6.04}, "film": {"formula": "Cs2TeBr6", "space_group": "Fm-3m", "lattice_lengths_A": [10.878, 10.878, 10.878], "face": "(111)", "cells_in_the_ending": 1, "outer_planes_before_relaxing": "CsBr₃, Te at 1.6 Å", "on_the_relaxed_bare_face": "each element's outermost atom lies at a depth of 0.0 Å for Br, 0.2 Å for Cs and 1.5 Å for Te", "note": "The lattice lengths are the unstrained crystal's, and the bare levels the strained film's.", "hse06_gap_eV": 2.44, "r2scan_rvv10_gap_without_spin_orbit_coupling_eV": 2.11, "spin_orbit_coupling_included": true, "bare_ionisation_energy_eV": 6.21, "bare_electron_affinity_eV": 3.77}, "fit": "2 cells of Cs₂TeBr₆(111) on 2 of BiO₂(111), with [10-1] along [01-1], in 101.5 Å² and 198 atoms; the film is strained by +2.1% and −3.0% in the plane and +0.5% along its normal", "values": {"valence_offset_eV": 1.13, "conduction_offset_eV": 1.26, "work_of_separation_J_per_m2": 0.36, "shortest_distance_across_A": 3.06, "interface_dipole_eV": -1.01, "alignment": "staggered (type II), with the lower conduction edge in BiO₂ and the higher valence edge in Cs₂TeBr₆"}, "standard_errors": {}, "definitions": {"valence_offset_eV": "The film's valence edge less the substrate's.", "conduction_offset_eV": "The film's conduction edge less the substrate's.", "work_of_separation_J_per_m2": "The energy to part the interface into two relaxed slabs, with the film still strained.", "shortest_distance_across_A": "The shortest distance between an atom of the substrate and one of the film.", "interface_dipole_eV": "How far joining raises the film's levels against the substrate's, from where a common vacuum level puts them."}, "search": ["the learned potential PET-MAD, with D3's dispersion, relaxed 32 placings, and has a work of separation of 0.38 J/m² for this one", "BiO₂ ends, before relaxing and in one cell of its face, in O₂, O at 0.5 Å, Bi₄O₂ at 1.3 Å, O at 2.1 Å", "Cs₂TeBr₆ ends, before relaxing and in one cell of its face, in CsBr₃, Te at 1.6 Å"], "other_endings": [], "bonding": "shortest distance across 3.06 Å (Cs–O, the film's atom first); contacts within 1.17 times their covalent radii and 0.7 Å of both atoms' shortest: Cs–O 3.9 per nm² at 3.06–3.55 Å, Cs–Bi 2.0 per nm² at 3.70–3.82 Å", "structure": {"cell_A": [[-0.362, 7.582, 0.0], [-13.393, 0.0, 0.0], [0.0, 0.0, 50.4]], "symbols": "O O O Bi O Bi Bi O Bi O O O O O O Bi O Bi Bi O Bi O O O O O O Bi O Bi Bi O Bi O O O O O O Bi O Bi Bi O Bi O O O O O O Bi O Bi Bi O Bi O O O O O O Bi O Bi Bi O Bi O O O O O O Bi O Bi Bi O Bi O O O O O O Bi O Bi Bi O Bi O O O O O O Bi O Bi Bi O Bi O O O O O O Bi O Bi Bi O Bi O O O O O O Bi O Bi Bi O Bi O O O O O O Bi O Bi Bi O Bi O O O Cs Br Br Br Te Br Br Br Cs Cs Br Br Br Te Br Br Br Cs Cs Br Br Br Te Br Br Br Cs Cs Br Br Br Te Br Br Br Cs Cs Br Br Br Te Br Br Br Cs Cs Br Br Br Te Br Br Br Cs", "substrate_atoms": 144, "positions_from_the_learned_potential_A": [[-2.33, 3.75, 6.83], [-5.7, 4.73, 6.64], [-6.35, 1.89, 7.08], [-4.14, 5.42, 7.92], [-5.2, 7.32, 7.66], [-0.47, 3.76, 7.71], [-0.15, 0.06, 7.98], [-2.13, 0.09, 7.43], [-3.44, 1.81, 7.83], [-0.91, 5.64, 8.7], [-1.59, 2.53, 9.02], [-5.21, 3.65, 9.07], [-6.65, 0.52, 9.98], [-3.5, 1.21, 9.98], [-4.7, 5.99, 10.3], [-1.7, 2.18, 11.13], [-3.02, 3.93, 11.08], [-4.89, 0.25, 11.19], [-5.1, 4.03, 11.16], [-0.47, 4.14, 11.2], [-1.79, 5.88, 11.2], [-5.52, 2.1, 11.96], [-6.67, 6.81, 12.3], [-3.19, 0.03, 12.45], [-4.96, 4.62, 13.19], [-1.84, 5.41, 13.34], [-2.63, 2.55, 13.68], [-6.73, 6.34, 14.43], [-1.0, 0.49, 14.43], [-3.26, 4.4, 14.48], [-3.08, 0.61, 14.48], [-5.16, 0.73, 14.52], [-6.49, 2.46, 14.52], [-3.89, 6.25, 15.28], [-4.68, 3.39, 15.62], [-1.56, 4.18, 15.76], [-2.97, 1.19, 16.51], [-6.55, 1.99, 16.65], [-1.0, 6.71, 16.99], [-4.74, 2.92, 17.75], [-6.07, 4.65, 17.75], [-1.27, 0.98, 17.79], [-1.45, 4.77, 17.79], [-3.53, 4.89, 17.84], [-4.86, 6.62, 17.84], [-1.9, 2.83, 18.59], [-3.05, 7.55, 18.93], [-6.26, 0.76, 19.08], [-1.34, 5.35, 19.82], [-4.92, 6.15, 19.97], [-5.71, 3.28, 20.31], [-3.09, 7.08, 21.06], [-4.04, 1.25, 21.07], [-6.35, 5.12, 21.08], [-6.11, 1.35, 21.12], [-1.5, 1.45, 21.22], [-2.81, 3.19, 21.15], [-6.85, 6.97, 22.01], [-1.02, 4.23, 22.34], [-4.56, 4.81, 22.25], [-5.95, 1.71, 23.22], [-2.92, 2.9, 23.29], [-3.96, 7.29, 23.52], [-0.99, 3.7, 24.49], [-2.4, 5.37, 24.93], [-4.03, 1.62, 24.53], [-4.33, 5.26, 24.22], [-6.33, 5.6, 24.64], [-0.55, 0.02, 24.41], [-4.75, 3.5, 25.27], [-5.42, 0.57, 25.63], [-2.19, 1.49, 25.47], [-9.03, 3.75, 6.83], [-12.4, 4.73, 6.64], [-13.05, 1.89, 7.08], [-10.84, 5.42, 7.92], [-11.89, 7.32, 7.66], [-7.16, 3.76, 7.71], [-6.85, 0.06, 7.98], [-8.82, 0.09, 7.43], [-10.13, 1.81, 7.83], [-7.61, 5.64, 8.7], [-8.29, 2.53, 9.02], [-11.91, 3.65, 9.07], [-13.35, 0.52, 9.98], [-10.2, 1.21, 9.98], [-11.39, 5.99, 10.3], [-8.39, 2.18, 11.13], [-9.72, 3.93, 11.08], [-11.58, 0.25, 11.19], [-11.79, 4.03, 11.16], [-7.17, 4.14, 11.2], [-8.48, 5.88, 11.2], [-12.22, 2.1, 11.96], [-13.37, 6.81, 12.3], [-9.89, 0.03, 12.45], [-11.66, 4.62, 13.19], [-8.54, 5.41, 13.34], [-9.33, 2.55, 13.68], [-13.42, 6.34, 14.43], [-7.7, 0.49, 14.43], [-9.96, 4.4, 14.48], [-9.78, 0.61, 14.48], [-11.85, 0.73, 14.52], [-13.19, 2.46, 14.52], [-10.59, 6.25, 15.28], [-11.38, 3.39, 15.62], [-8.26, 4.18, 15.76], [-9.67, 1.19, 16.51], [-13.24, 1.99, 16.65], [-7.7, 6.71, 16.99], [-11.43, 2.92, 17.75], [-12.77, 4.65, 17.75], [-7.97, 0.98, 17.79], [-8.15, 4.77, 17.79], [-10.22, 4.89, 17.84], [-11.56, 6.62, 17.84], [-8.6, 2.83, 18.59], [-9.75, 7.55, 18.93], [-12.96, 0.76, 19.08], [-8.04, 5.35, 19.82], [-11.61, 6.15, 19.97], [-12.4, 3.28, 20.31], [-9.81, 7.08, 21.06], [-10.74, 1.24, 21.1], [-13.03, 5.14, 21.09], [-12.82, 1.34, 21.09], [-8.18, 1.45, 21.21], [-9.49, 3.21, 21.11], [-13.58, 6.99, 21.94], [-7.73, 4.17, 22.3], [-11.29, 4.89, 22.33], [-12.72, 1.79, 23.17], [-9.65, 2.84, 23.22], [-10.7, 7.35, 23.62], [-7.94, 3.5, 24.51], [-9.15, 5.26, 24.89], [-10.9, 1.67, 24.44], [-11.13, 5.38, 24.33], [-13.15, 5.7, 24.68], [-7.35, 7.46, 24.33], [-11.7, 3.53, 25.13], [-12.34, 0.78, 25.64], [-9.21, 1.86, 25.58], [-6.64, 1.63, 43.59], [-3.39, 3.55, 43.74], [-6.81, 5.42, 43.74], [-3.53, 7.4, 43.76], [-4.58, 5.46, 42.21], [-5.73, 7.33, 40.61], [-2.37, 5.5, 40.61], [-5.61, 3.55, 40.58], [-2.15, 1.71, 40.55], [-4.56, 5.5, 37.43], [-1.33, 7.44, 37.42], [-4.35, 1.7, 37.42], [-1.08, 3.66, 37.42], [-2.13, 1.74, 35.84], [-3.3, 3.62, 34.27], [-13.31, 1.77, 34.27], [-3.54, 7.39, 34.26], [-6.59, 1.76, 34.26], [-2.05, 1.76, 31.13], [-5.76, 7.53, 31.15], [-2.25, 5.52, 31.02], [-5.56, 3.75, 31.18], [-6.5, 1.82, 29.51], [-1.3, 7.46, 27.94], [-4.18, 1.92, 28.23], [-1.04, 3.64, 27.89], [-4.54, 5.66, 27.97], [-13.52, 5.42, 43.59], [-10.27, 7.34, 43.74], [-13.33, 1.63, 43.74], [-10.04, 3.61, 43.76], [-11.09, 1.66, 42.21], [-12.24, 3.54, 40.61], [-8.89, 1.71, 40.61], [-12.49, 7.34, 40.58], [-9.02, 5.5, 40.55], [-11.07, 1.71, 37.43], [-7.84, 3.65, 37.42], [-11.23, 5.5, 37.42], [-7.96, 7.46, 37.42], [-9.01, 5.53, 35.84], [-10.18, 7.41, 34.27], [-6.8, 5.56, 34.27], [-10.06, 3.6, 34.26], [-13.47, 5.55, 34.26], [-8.99, 5.58, 31.07], [-12.26, 3.78, 31.09], [-8.76, 1.77, 31.11], [-12.46, 7.54, 31.08], [-13.44, 5.63, 29.41], [-7.65, 3.75, 27.98], [-11.18, 5.75, 27.92], [-7.91, 7.44, 27.99], [-10.98, 1.96, 28.12]], "relaxed_positions_A": [[-2.33, 3.75, 6.83], [-5.7, 4.73, 6.64], [-6.35, 1.89, 7.08], [-4.14, 5.42, 7.92], [-5.2, 7.32, 7.66], [-0.47, 3.76, 7.71], [-0.15, 0.06, 7.98], [-2.13, 0.09, 7.43], [-3.44, 1.81, 7.83], [-0.91, 5.64, 8.7], [-1.59, 2.53, 9.02], [-5.21, 3.65, 9.07], [-6.65, 0.52, 9.98], [-3.5, 1.21, 9.98], [-4.7, 5.99, 10.3], [-1.7, 2.18, 11.13], [-3.02, 3.93, 11.08], [-4.89, 0.25, 11.19], [-5.1, 4.03, 11.16], [-0.47, 4.14, 11.2], [-1.79, 5.88, 11.2], [-5.52, 2.1, 11.96], [-6.67, 6.81, 12.3], [-3.19, 0.03, 12.45], [-4.96, 4.62, 13.19], [-1.84, 5.41, 13.34], [-2.63, 2.55, 13.68], [-6.73, 6.34, 14.43], [-1.0, 0.49, 14.43], [-3.26, 4.4, 14.48], [-3.08, 0.61, 14.48], [-5.16, 0.73, 14.52], [-6.49, 2.46, 14.52], [-3.89, 6.25, 15.28], [-4.68, 3.39, 15.62], [-1.56, 4.18, 15.76], [-2.97, 1.19, 16.51], [-6.55, 1.99, 16.65], [-1.0, 6.71, 16.99], [-4.74, 2.92, 17.75], [-6.07, 4.65, 17.75], [-1.27, 0.98, 17.79], [-1.45, 4.77, 17.79], [-3.53, 4.89, 17.84], [-4.86, 6.62, 17.84], [-1.9, 2.83, 18.59], [-3.05, 7.55, 18.93], [-6.26, 0.76, 19.08], [-1.34, 5.35, 19.82], [-4.92, 6.15, 19.97], [-5.71, 3.28, 20.31], [-3.1, 7.09, 21.08], [-4.05, 1.25, 21.04], [-6.35, 5.12, 21.09], [-6.12, 1.35, 21.12], [-1.51, 1.47, 21.2], [-2.81, 3.21, 21.16], [-6.9, 6.97, 21.97], [-1.02, 4.22, 22.33], [-4.56, 4.86, 22.25], [-5.95, 1.69, 23.22], [-2.94, 2.9, 23.27], [-3.96, 7.32, 23.54], [-1.0, 3.76, 24.52], [-2.43, 5.4, 24.92], [-4.03, 1.65, 24.55], [-4.36, 5.31, 24.22], [-6.36, 5.64, 24.59], [-0.61, 0.08, 24.44], [-4.77, 3.54, 25.25], [-5.41, 0.59, 25.62], [-2.19, 1.54, 25.47], [-9.03, 3.75, 6.83], [-12.4, 4.73, 6.64], [-13.05, 1.89, 7.08], [-10.84, 5.42, 7.92], [-11.89, 7.32, 7.66], [-7.16, 3.76, 7.71], [-6.85, 0.06, 7.98], [-8.82, 0.09, 7.43], [-10.13, 1.81, 7.83], [-7.61, 5.64, 8.7], [-8.29, 2.53, 9.02], [-11.91, 3.65, 9.07], [-13.35, 0.52, 9.98], [-10.2, 1.21, 9.98], [-11.39, 5.99, 10.3], [-8.39, 2.18, 11.13], [-9.72, 3.93, 11.08], [-11.58, 0.25, 11.19], [-11.79, 4.03, 11.16], [-7.17, 4.14, 11.2], [-8.48, 5.88, 11.2], [-12.22, 2.1, 11.96], [-13.37, 6.81, 12.3], [-9.89, 0.03, 12.45], [-11.66, 4.62, 13.19], [-8.54, 5.41, 13.34], [-9.33, 2.55, 13.68], [-13.42, 6.34, 14.43], [-7.7, 0.49, 14.43], [-9.96, 4.4, 14.48], [-9.78, 0.61, 14.48], [-11.85, 0.73, 14.52], [-13.19, 2.46, 14.52], [-10.59, 6.25, 15.28], [-11.38, 3.39, 15.62], [-8.26, 4.18, 15.76], [-9.67, 1.19, 16.51], [-13.24, 1.99, 16.65], [-7.7, 6.71, 16.99], [-11.43, 2.92, 17.75], [-12.77, 4.65, 17.75], [-7.97, 0.98, 17.79], [-8.15, 4.77, 17.79], [-10.22, 4.89, 17.84], [-11.56, 6.62, 17.84], [-8.6, 2.83, 18.59], [-9.75, 7.55, 18.93], [-12.96, 0.76, 19.08], [-8.04, 5.35, 19.82], [-11.61, 6.15, 19.97], [-12.4, 3.28, 20.31], [-9.83, 7.1, 21.07], [-10.76, 1.24, 21.07], [-13.03, 5.14, 21.1], [-12.83, 1.34, 21.09], [-8.19, 1.46, 21.18], [-9.48, 3.23, 21.13], [-13.62, 6.99, 21.89], [-7.72, 4.14, 22.28], [-11.3, 4.96, 22.35], [-12.75, 1.78, 23.16], [-9.65, 2.81, 23.21], [-10.71, 7.4, 23.67], [-7.99, 3.51, 24.56], [-9.17, 5.28, 24.82], [-10.95, 1.71, 24.46], [-11.17, 5.45, 24.37], [-13.19, 5.75, 24.63], [-7.35, 7.5, 24.36], [-11.76, 3.58, 25.08], [-12.4, 0.83, 25.65], [-9.28, 1.94, 25.62], [-6.63, 1.65, 43.52], [-3.38, 3.57, 43.67], [-6.8, 5.44, 43.67], [-3.52, 7.42, 43.69], [-4.57, 5.48, 42.14], [-5.72, 7.36, 40.54], [-2.36, 5.52, 40.54], [-5.6, 3.57, 40.51], [-2.13, 1.73, 40.48], [-4.54, 5.53, 37.36], [-1.31, 7.46, 37.35], [-4.34, 1.73, 37.35], [-1.07, 3.69, 37.36], [-2.12, 1.76, 35.78], [-3.29, 3.64, 34.2], [-13.3, 1.79, 34.2], [-3.53, 7.42, 34.19], [-6.58, 1.78, 34.19], [-2.05, 1.76, 31.14], [-5.77, 7.52, 31.08], [-2.22, 5.52, 30.95], [-5.57, 3.78, 31.12], [-6.5, 1.83, 29.48], [-1.34, 7.48, 27.9], [-4.16, 1.94, 28.21], [-1.03, 3.63, 27.83], [-4.55, 5.68, 28.02], [-13.51, 5.44, 43.52], [-10.26, 7.36, 43.67], [-13.32, 1.65, 43.67], [-10.03, 3.63, 43.69], [-11.08, 1.69, 42.14], [-12.23, 3.57, 40.54], [-8.88, 1.73, 40.54], [-12.48, 7.36, 40.51], [-9.01, 5.53, 40.48], [-11.06, 1.74, 37.36], [-7.83, 3.67, 37.35], [-11.21, 5.52, 37.35], [-7.95, 7.48, 37.36], [-9.0, 5.55, 35.78], [-10.16, 7.43, 34.2], [-6.78, 5.58, 34.2], [-10.05, 3.62, 34.19], [-13.46, 5.57, 34.19], [-8.99, 5.58, 31.05], [-12.26, 3.79, 31.02], [-8.76, 1.78, 31.07], [-12.44, 7.55, 31.01], [-13.44, 5.64, 29.36], [-7.65, 3.8, 27.92], [-11.18, 5.8, 27.73], [-7.91, 7.43, 27.92], [-10.98, 1.98, 28.15]], "largest_force_eV_per_A": 0.079}, "run_times": ["structure search with the learned potential PET-MAD and D3 (198 atoms): 547 s on 16 vCPUs (Intel Xeon).", "r²SCAN+rVV10 potentials and edges of a bulk crystal in our DFT code, 2 runs (9 to 12 atoms): 5 to 20 s each on 16 vCPUs (AMD EPYC).", "HSE06 band edges of a bulk crystal in our DFT code, 2 runs (9 to 12 atoms): 13 to 14 s each on 16 vCPUs (AMD EPYC).", "r²SCAN+rVV10 relaxation of a slab in our DFT code, 3 runs (54 to 198 atoms): 63 to 716 s each on 16 vCPUs (Intel Xeon).", "r²SCAN+rVV10 single point of a slab in our DFT code, 3 runs (54 to 198 atoms): 38 to 530 s each on 16 vCPUs (Intel Xeon)."]}